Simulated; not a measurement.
{"formula": "Cs5Au2Po", "space_group": "I4/mcm", "property": "Bader charges", "method": {"name": "r²SCAN, with Bader's analysis of the density", "program": "our DFT code", "known_error": "In our tests on over 100 crystals, our DFT code's and VASP's mean charges of an element differed by 0.01 e in the median, and by about 0.3 e at most, in perchlorates, where our DFT code's match a calculation with all the electrons."}, "notes": ["Sites are numbered by element in the order of the structure's list, and are given only where an element's atoms differ by 0.05 e or more.", "A Bader charge is not an oxidation state: in a salt it's usually smaller, and in an alloy it also counts how the atoms share the space.", "Our own script averages the atoms' charges, and gives any maximum of the density on a bond between two like atoms of a non-metal or metalloid to those atoms.", "Electrons between the atoms, as in an electride, count as an atom's unless the density has a maximum there.", "The values leave out spin–orbit coupling.", "The remaining notes are on the crystal's structure and ground state.", "Nearly all the compounds of Po from which the hull is built are copies of like elements' compounds, so a missing competing phase is likelier than usual."], "values": {"mean_charges_e": {"Cs": 0.67, "Au": -0.95, "Po": -1.47}, "charges_of_unlike_sites_e": {"Cs1": 0.72, "Cs2": 0.66}, "mean_basin_volumes_Å3": {"Cs": 46.0, "Au": 46.7, "Po": 73.0}}, "structure": {"cell": {"a": 9.539, "c": 17.438}, "sites": [["Cs", "4c", 0, 0, 0], ["Cs", "16l", 0.1798, 0.6798, 0.1387], ["Au", "8h", 0.3931, 0.8931, 0], ["Po", "4a", 0, 0, 0.25]], "relaxed_in": "r²SCAN", "starting_structure": "a guess, made by putting other elements into another crystal's structure, with its cell estimated from like compounds, by learned potentials and a fit to DFT's volumes"}, "ground_state": {"method": "r²SCAN", "program": "our DFT code", "energy_above_hull_meV_per_atom": 4, "magnetic_order": "none"}, "run_times": {"this_property": ["Our DFT code, r²SCAN single point with Bader charges (16 atoms, 147 k-points): 37 s on 16 vCPUs (Intel Xeon)."]}}